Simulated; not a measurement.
{"material": "Fm-3m LaH₂(110) on Ia-3 In₂O₃(110)", "family": "metals on semiconductors and insulators", "design": {"substrate": "In2O3", "film": "LaH2", "fit": 1}, "method": "Our DFT code. r²SCAN+rVV10 with PAW at 480 eV and a dipole correction, on two stoichiometric slabs that meet at one interface, in vacuum. A metal's slab is about 12 Å thick, and another's about 18 to 22 Å, or less in the densest crystals. The learned potential PET-MAD, with D3, thins the strained film, relaxes each slab's far face, and searches the placings of a few stored endings. It moves a magnetic metal, and some other magnets, only as a whole, and those thin as a usual metal does. For up to three pairs of endings, DFT then relaxes up to 6 Å on each side of the interface, with the rest of the film rigid, and the same atoms of each slab alone. The values are those of the pair with the highest work of separation less the cost of its two cuts, which is the potential's less what the bare slabs gain in DFT. Band edges are the unstrained bulk crystals' in HSE06, plus spin–orbit shifts from r²SCAN in VASP where an element is as heavy as Cu (in a magnet, only with Se, Br, Te or I). They are lined up by the atoms' potentials in each slab's middle, and followed to the interface along any field there. Where a metal's carriers enter r²SCAN's own bands, they are read just behind the relaxed atoms. The crystals were relaxed once beforehand in VASP's r²SCAN+rVV10, and PET-MAD ranked their faces.", "check_against_measurements": {"summary": "The barriers were compared with published measurements on 249 pairs, whatever face was measured and with a pair's two barriers related by its measured gap, and were 0.45 eV off for electrons and 0.53 for holes (root mean square), with the largest misses on wide gaps. Their differences between two substrates under one metal beat predicting none, though for electrons only narrowly without the gaps of over 5 eV, but those between two metals on one substrate didn't: they were 0.44 eV off against 0.38, though 70% of those measured at 0.2 eV or more had the right sign. The works were compared with those of 62 pairs, mostly from liquid drops on ceramics or glass and then raised by 28% (the median by which the solid metals' calculated surface energies exceed their liquids' measured surface tensions), and were 0.76 J/m² too high on average, most of all on nitrides, SiC and diamond, and their differences were worse than predicting none (1.04 against 0.54 J/m²). The dipole is unchecked. Where two metals' barriers were calculated to differ by 0.65 eV or more, the measured difference was typically a third of that, so a ranking of metals is the calculation's, and may not hold in real contacts. The 25 electron barriers that were calculated at 0.6 eV or less, with 1.5 eV or more for holes, were 0.5 eV too low on average. About a fifth of the library was added after this comparison: most of its magnets, ordered alloys and semimetals, every crystal of over 24 atoms, and those with Pr, Nd or a noble gas. Eleven electron barriers with those metals, seven of them Cr's, were then 0.77 eV off, or 0.43 without Cr on BN, which was 2.2 eV too low. Three more were stopped unfinished.", "properties": {"electron barrier": {"bar": "missed, with an error in a change of substrate of 0.63 eV, against a bar of 0.40 and 1.31 for predicting no change", "least_change_taken_as_resolved": "0.65 eV"}, "hole barrier": {"bar": "missed, with an error in a change of substrate of 0.80 eV, against a bar of 0.40 and 1.71 for predicting no change", "least_change_taken_as_resolved": "0.8 eV"}}, "failed": {"a barrier's change between two metals on one substrate": "an error of 0.44 eV, against a bar of 0.40 and 0.38 for predicting no change", "work of separation": "an error in a change of 1.04 J/m², against a bar of 0.45 and 0.54 for predicting no change"}}, "known_limit": "Against measurements of liquid metals on crystals with a gap, this method's works of separation did worse than predicting no change. They are those of ideal, clean faces, and can be many times the measured ones, above all on diamond, SiC and nitrides.", "no_result": "In the learned potential PET-MAD the two crystals' atoms mix at once, so the search found no abrupt interface.", "run_times": ["r²SCAN+rVV10 potentials and edges of a bulk crystal in our DFT code (40 atoms): 42 s on 16 vCPUs (Intel Xeon).", "HSE06 band edges of a bulk crystal in our DFT code (40 atoms): 15 s on 60 vCPUs (AMD EPYC)."]}